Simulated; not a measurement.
{"formula": "Ga2Sn2Se5", "space_group": "Pna2_1", "property": "Bader charges", "method": {"name": "r²SCAN+rVV10, with Bader's analysis of the density", "program": "our DFT code", "known_error": "In our tests on over 100 crystals, our DFT code's and VASP's mean charges of an element differed by 0.01 e in the median, and by about 0.3 e at most, in perchlorates, where our DFT code's match a calculation with all the electrons."}, "notes": ["Sites are numbered by element in the order of the structure's list, and are given only where an element's atoms differ by 0.05 e or more.", "A Bader charge is not an oxidation state: in a salt it's usually smaller, and in an alloy it also counts how the atoms share the space.", "Our own script averages the atoms' charges, and gives any maximum of the density on a bond between two like atoms of a non-metal or metalloid to those atoms.", "The values leave out spin–orbit coupling.", "The remaining notes are on the crystal's structure and ground state.", "The gap in r²SCAN+rVV10 is typically 20 to 30% too narrow, by our tests."], "values": {"mean_charges_e": {"Ga": 1.06, "Sn": 0.92, "Se": -0.79}, "charges_of_unlike_sites_e": {"Se1": -0.83, "Se2": -0.83, "Se3": -0.77, "Se4": -0.77, "Se5": -0.76}, "mean_basin_volumes_Å3": {"Ga": 14.3, "Sn": 26.5, "Se": 31.5}}, "structure": {"cell": {"a": 12.887, "b": 6.513, "c": 11.386}, "sites": [["Ga", "4a", 0.178, 0.1519, 0], ["Ga", "4a", 0.2273, 0.6449, 0.1679], ["Sn", "4a", 0.0243, 0.4408, 0.5248], ["Sn", "4a", 0.0377, 0.0567, 0.2946], ["Se", "4a", -0.003, 0.1395, 0.0568], ["Se", "4a", 0.0523, 0.6424, 0.2474], ["Se", "4a", 0.1774, 0.9597, 0.8172], ["Se", "4a", 0.2148, 0.4963, 0.6504], ["Se", "4a", 0.2238, 0.5021, 0.9745]], "relaxed_in": "r²SCAN+rVV10", "starting_structure": "a guess, made by putting other elements into another crystal's structure, and relaxing or resizing it with learned potentials"}, "ground_state": {"method": "r²SCAN+rVV10", "program": "our DFT code", "energy_above_hull_meV_per_atom": 0, "magnetic_order": "none"}, "run_times": {"this_property": ["Our DFT code, r²SCAN+rVV10 single point with Bader charges (36 atoms, 54 k-points): 91 s on 16 vCPUs (AMD EPYC)."]}}